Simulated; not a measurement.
{"series": "A film of polar (Pca2₁) Hf₀.₅Zr₀.₅O₂ (001), 8 cation planes thick, at the polar bulk's lattice, between O-ended IrO₂(100) electrodes, polarised upwards, with one O vacancy", "what_changes": "the defect's depth, from the bottom", "about": "These values are gathered from the members' own records, and the series may have further members that aren't given here. A pair of members is compared in the methods that have both. The methods disagree on it if two put it in opposite orders, each by more than any stated margin, and it's otherwise too close to tell if one is within that margin. Signs are counted likewise. A percentage is null where the mean size is within the margin. Agreement between methods doesn't show that they're right.", "quantities": [{"quantity": "the energy to make the defect, in eV, against half of O₂", "methods_and_checks": ["Each is a shorted, periodic stack at 0 K, relaxed in r²SCAN+rVV10 in VASP from one domain, with interfaces that the learned potential PET-MAD proposed. The other methods are single points on that structure. The electrodes are strained onto the film, by amounts and in cells that can differ between members. An alloy is one ordered arrangement. A stack with an electrode of pure Fe, Co or Ni has collinear spin, and any other has no spin, even if it's magnetic. A defect can trade electrons with the electrodes, and a charged one is then a sheet of charge, which can cost more than a dilute one would. These energies have no measured values to be checked against. Faces of nearly the same energy can have very different barriers, and the search can miss a lower one. Between HfO₂, Hf₀.₅Zr₀.₅O₂ and ZrO₂ on one electrode, beyond the usual shift between those films, 30% of the barriers differed by over 0.25 eV (14% of their mean), and the worst by 2.5 eV, which can reverse the change on switching. So such a difference may come from the face that was found, and not from the film or electrode."], "members": [{"member": "in the outermost layer at the bottom face", "note": "There is one in 79 Å², and the emptied site is 1.0 Å above the bottom cation plane. It has doubts on a distorted electrode, large moves of the atoms near its defect and a change in the film itself.", "r²SCAN+rVV10": 2.28, "PBEsol": 2.47, "LDA": 2.95, "RPBE": 1.8}, {"member": "in the outermost layer at the top face", "note": "There is one in 79 Å², and the emptied site is 19.0 Å above the bottom cation plane.", "r²SCAN+rVV10": 3.17, "PBEsol": 3.05, "LDA": 3.54, "RPBE": 2.44}], "agreement": {"margin": 0.05, "all methods": {"on_each_member's_sign": {"agree": 2, "disagree": 0}, "on_each_pair's_order": {"agree": 1, "disagree": 0}}, "PBEsol against r²SCAN+rVV10": {"on_each_member's_sign": {"agree": 2, "disagree": 0}, "on_each_pair's_order": {"agree": 1, "disagree": 0}, "mean_difference": 0.035, "mean_absolute_difference_as_percent_of_the_mean_size": 5.7, "mean_absolute_difference_in_changes_between_members_as_percent_of_their_mean_size": 34.8}, "LDA against r²SCAN+rVV10": {"on_each_member's_sign": {"agree": 2, "disagree": 0}, "on_each_pair's_order": {"agree": 1, "disagree": 0}, "mean_difference": 0.52, "mean_absolute_difference_as_percent_of_the_mean_size": 19.1, "mean_absolute_difference_in_changes_between_members_as_percent_of_their_mean_size": 33.7}, "RPBE against r²SCAN+rVV10": {"on_each_member's_sign": {"agree": 2, "disagree": 0}, "on_each_pair's_order": {"agree": 1, "disagree": 0}, "mean_difference": -0.605, "mean_absolute_difference_as_percent_of_the_mean_size": 22.2, "mean_absolute_difference_in_changes_between_members_as_percent_of_their_mean_size": 28.1}}}]}